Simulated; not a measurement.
{"series": "Adsorption of compounds of Ta on TiN(111), with a full layer of NH in the places of the next N", "what_changes": "the ligands", "about": "These values are gathered from the members' own records, and the series may have further members that aren't given here. A pair of members is compared in the methods that have both. The methods disagree on it if two put it in opposite orders, each by more than any stated margin, and it's otherwise too close to tell if one is within that margin. Signs are counted likewise. A percentage is null where the mean size is within the margin. Agreement between methods doesn't show that they're right.", "quantities": [{"quantity": "adsorption energy, in eV", "methods_and_checks": ["Plane-wave PAW DFT, with one adsorbate in a periodic slab's cell. A learned potential proposed the poses, r²SCAN+rVV10 relaxed the best, and the other functionals took its lowest structure, which they relaxed again on metals and left as it was elsewhere, so another form may be lower in them. Each value is for the lowest structure found in which the adsorbate stays whole, counted from the clean slab and the free adsorbate, and is negative for binding. A member that reacted in every start, or in effect in its lowest structure, is missing. Reactions weren't searched for and no barrier was calculated, so a member with no remark on a lower product may be only metastable too. Members can also differ in their cell, as each one's coverage shows, and unlike surfaces in their slab's thickness and in how fully they're ended."], "members": [{"member": "TaF5", "note": "1.1 per nm²; Ta bonded to the surface's N at 2.19 Å, hydrogen-bonded; counted from the monomer, though its vapour can be largely dimers; its class is unchecked against measurements", "r²SCAN+rVV10": -1.39, "rev-vdW-DF2": -1.09, "vdW-DF2": -0.96}, {"member": "TaCl5", "note": "1.1 per nm²; no bond to the surface; its class is unchecked against measurements", "r²SCAN+rVV10": -1.19, "rev-vdW-DF2": -0.95, "vdW-DF2": -1.02}, {"member": "Ta(NMe2)5", "note": "0.7 per nm²; no bond to the surface; its class is unchecked against measurements", "r²SCAN+rVV10": -0.85, "rev-vdW-DF2": -0.69, "vdW-DF2": -0.76}, {"member": "Ta(NtBu)(NEt2)3", "note": "0.7 per nm²; no bond to the surface; its class is unchecked against measurements", "r²SCAN+rVV10": -1.16, "rev-vdW-DF2": -0.97, "vdW-DF2": -0.97}], "agreement": {"margin": 0.05, "all methods": {"on_each_member's_sign": {"agree": 4, "disagree": 0}, "on_each_pair's_order": {"agree": 3, "disagree": 1, "too_close_to_tell": 2}}, "rev-vdW-DF2 against r²SCAN+rVV10": {"on_each_member's_sign": {"agree": 4, "disagree": 0}, "on_each_pair's_order": {"agree": 5, "disagree": 0, "too_close_to_tell": 1}, "mean_difference": 0.222, "mean_absolute_difference_as_percent_of_the_mean_size": 19.4, "mean_absolute_difference_in_changes_between_members_as_percent_of_their_mean_size": 28.5}, "vdW-DF2 against r²SCAN+rVV10": {"on_each_member's_sign": {"agree": 4, "disagree": 0}, "on_each_pair's_order": {"agree": 3, "disagree": 1, "too_close_to_tell": 2}, "mean_difference": 0.22, "mean_absolute_difference_as_percent_of_the_mean_size": 19.2, "mean_absolute_difference_in_changes_between_members_as_percent_of_their_mean_size": 63.0}}}]}